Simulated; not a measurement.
{"material": "P2/c GdTaO₄(001) on R-3m CaCN₂(01-12)", "family": "junctions of semiconductors and insulators", "design": {"substrate": "CaCN2", "film": "GdTaO4", "fit": 1}, "method": "One abrupt interface between two stoichiometric slabs in vacuum, at 0 K, with the film strained to the substrate. Indices are on the axes of each space group's standard setting. Each crystal was relaxed beforehand in r²SCAN+rVV10 in VASP. The learned potential PET-MAD ranked its faces and endings, and with D3 chose the arrangement, and but for magnetic metals and some other magnets set the film's thinning and inner displacements and each slab's far face, which DFT holds as they are. r²SCAN+rVV10 in our DFT code (PAW, 480 eV, dipole correction) relaxed up to 6 Å on each side of the interface, and the same atoms of each slab alone, for up to three pairs of endings. The values are those of the pair with the highest work of separation less the cost of its two cuts, which is the potential's less what the bare slabs gain in DFT. Band edges are those of the unstrained bulk crystals in HSE06, plus any spin–orbit shift from r²SCAN in VASP, lined up by the atoms' potentials in each slab's middle, and followed to the interface along any field there.", "check_against_measurements": {"summary": "The valence offsets were compared with published measurements on 103 pairs, whatever face was measured, and the conduction offsets on 40, many of them derived from measured gaps. They were 0.91 and 0.93 eV off (root mean square). Half of the valence offsets were within 0.38 eV, but 19 missed by over 1 eV, and the worst by 3.9 eV. Sorted afterwards, those with a face that is said to be made neutral by a partly filled plane, or with a warning of a field, did no better than predicting no change, and those with a gap of over 6 eV were about 1.2 eV off. The work and the dipole are unchecked. About a fifth of the library was added after this comparison: most of its magnets, ordered alloys and semimetals, every crystal of over 24 atoms, and those with Pr, Nd or a noble gas.", "properties": {"valence offset": {"bar": "missed, with a mean error in a change of 0.92 eV, against a bar of 0.35 and 1.76 for predicting no change", "least_change_taken_as_resolved": "0.95 eV"}, "conduction offset": {"bar": "missed, with a mean error in a change of 0.70 eV, against a bar of 0.35 and 1.42 for predicting no change", "least_change_taken_as_resolved": "0.95 eV"}}}, "known_limit": "Where our DFT code holds a lanthanide's 4f shell in the core, it uses pslibrary's PAW files with an added f projector. That projector was set by agreement with VASP, so a repeat in VASP isn't wholly independent. Our DFT code often warns that a k-mesh, which is shifted off Γ, lacks the crystal's symmetry. For 107 bulk crystals with that warning, the HSE06 gaps were within 0.1 eV of VASP's. Its effect on the slabs is untested.", "warnings": ["The 4f electrons of Gd are held in the core, as for a trivalent atom, by pslibrary's PAW files with an added f projector that was set by agreement with VASP.", "Nothing tests how far the two crystals would react in time, or whether this interface could be grown. Other faces, endings or oxygen contents can give very different values."], "caution": "Some of these results are doubtful; see the notes after them.", "substrate": {"formula": "CaCN2", "space_group": "R-3m", "lattice_lengths_A": [3.667, 3.667, 14.834], "face": "(01-12)", "cells_in_the_ending": 1, "outer_planes_before_relaxing": "N, CaC at 0.5 Å, N at 1.0 Å, N at 2.9 Å", "on_the_relaxed_bare_face": "each element's outermost atom lies at a depth of 0.0 Å for N, 0.4 Å for C and 0.4 Å for Ca", "hse06_gap_eV": 4.85, "r2scan_rvv10_gap_without_spin_orbit_coupling_eV": 3.92, "spin_orbit_coupling_included": false, "bare_ionisation_energy_eV": 5.4, "bare_electron_affinity_eV": 0.55}, "film": {"formula": "GdTaO4", "space_group": "P2/c", "lattice_lengths_A": [5.141, 5.462, 5.326], "face": "(001)", "cells_in_the_ending": 1, "outer_planes_before_relaxing": "O, O at 0.5 Å, GdTa at 1.3 Å, O at 2.1 Å (the cut goes through a plane of O₂, and leaves it partly filled, with O)", "on_the_relaxed_bare_face": "each element's outermost atom lies at a depth of 0.0 Å for O, 1.0 Å for Gd and 1.1 Å for Ta", "note": "The lattice lengths are the unstrained crystal's, and the bare levels the strained film's.", "hse06_gap_eV": 5.6, "r2scan_rvv10_gap_without_spin_orbit_coupling_eV": 4.54, "spin_orbit_coupling_included": true, "bare_ionisation_energy_eV": 8.3, "bare_electron_affinity_eV": 2.7}, "fit": "2 cells of GdTaO₄(001) on 3 of CaCN₂(01-12), with [100] along [01-1-1], in 59.2 Å² and 168 atoms; the film is strained by +4.6% and +0.7% in the plane and −1.7% along its normal", "values": {"valence_offset_eV": -2.34, "conduction_offset_eV": -1.59, "work_of_separation_J_per_m2": 1.09, "shortest_distance_across_A": 2.31, "interface_dipole_eV": 0.56, "alignment": "staggered (type II), with the lower conduction edge in GdTaO₄ and the higher valence edge in CaCN₂"}, "standard_errors": {}, "definitions": {"valence_offset_eV": "The film's valence edge less the substrate's.", "conduction_offset_eV": "The film's conduction edge less the substrate's.", "work_of_separation_J_per_m2": "The energy to part the interface into two relaxed slabs, with the film still strained.", "shortest_distance_across_A": "The shortest distance between an atom of the substrate and one of the film.", "interface_dipole_eV": "How far joining raises the film's levels against the substrate's, from where a common vacuum level puts them."}, "search": ["the learned potential PET-MAD, with D3's dispersion, relaxed 32 placings, and has a work of separation of 1.09 J/m² for this one", "CaCN₂ ends, before relaxing and in one cell of its face, in N, CaC at 0.5 Å, N at 1.0 Å, N at 2.9 Å", "GdTaO₄ ends, before relaxing and in one cell of its face, in O, O at 0.5 Å, GdTa at 1.3 Å, O at 2.1 Å (the cut goes through a plane of O₂, and leaves it partly filled, with O)", "the potential has no spin, and was given Y in place of Gd"], "other_endings": [], "bonding": "shortest distance across 2.31 Å (Gd–N, the film's atom first); contacts within 1.17 times their covalent radii and 0.7 Å of both atoms' shortest: Gd–N 3.4 per nm² at 2.31–2.43 Å, O–Ca 6.8 per nm² at 2.33–2.56 Å", "structure": {"cell_A": [[0.0, 5.379, 0.0], [-11.001, 0.0, 0.0], [0.0, 0.0, 51.2]], "symbols": "N Ca C N N Ca C N N Ca C N N Ca C N N Ca C N N Ca C N N Ca C N N Ca C N N Ca C N N Ca C N N Ca C N N Ca C N N Ca C N N Ca C N N Ca C N N Ca C N N Ca C N N Ca C N N Ca C N N Ca C N N Ca C N O O Gd Ta O O O O Gd Ta O O O O Gd Ta O O O O Gd Ta O O O O Gd Ta O O O O Gd Ta O O O O Gd Ta O O O O Gd Ta O O O O Gd Ta O O O O Gd Ta O O O O Gd Ta O O O O Gd Ta O O O O Gd Ta O O O O Gd Ta O O", "substrate_atoms": 84, "positions_from_the_learned_potential_A": [[-5.5, 1.68, 6.74], [-7.33, 3.15, 7.19], [-5.5, 0.52, 7.11], [-5.5, 4.72, 7.5], [-7.33, 2.97, 9.59], [-5.5, 4.52, 10.0], [-7.33, 1.83, 10.05], [-3.67, 0.7, 10.51], [-5.5, 4.2, 12.47], [-7.33, 0.38, 12.95], [-5.5, 3.07, 12.95], [-5.5, 1.94, 13.43], [-7.33, 0.07, 15.38], [-5.5, 1.63, 15.87], [-7.33, 4.32, 15.87], [-3.67, 3.19, 16.35], [-5.5, 1.32, 18.3], [-7.33, 2.88, 18.79], [-5.5, 0.19, 18.79], [-5.5, 4.44, 19.27], [-7.35, 2.56, 21.21], [-5.49, 4.09, 21.71], [-7.3, 1.43, 21.7], [-3.7, 0.33, 22.42], [-5.57, 3.56, 24.07], [-7.35, 5.33, 24.62], [-5.57, 2.53, 24.72], [-5.58, 1.5, 25.42], [-1.83, 1.68, 6.74], [-3.66, 3.15, 7.19], [-1.83, 0.52, 7.11], [-1.83, 4.72, 7.5], [-3.67, 2.97, 9.59], [-1.83, 4.52, 10.0], [-3.67, 1.83, 10.05], [-11.0, 0.7, 10.51], [-1.83, 4.2, 12.47], [-3.67, 0.38, 12.95], [-1.83, 3.07, 12.95], [-1.83, 1.94, 13.43], [-3.67, 0.07, 15.38], [-1.83, 1.63, 15.87], [-3.67, 4.32, 15.87], [-0.0, 3.19, 16.35], [-1.83, 1.32, 18.3], [-3.67, 2.88, 18.79], [-1.83, 0.19, 18.79], [-1.83, 4.44, 19.27], [-3.65, 2.51, 21.27], [-1.85, 4.14, 21.77], [-3.68, 1.42, 21.85], [-0.05, 0.34, 22.15], [-1.81, 3.93, 24.23], [-3.8, 5.15, 24.86], [-1.44, 2.99, 24.93], [-1.06, 2.05, 25.61], [-9.17, 1.68, 6.74], [-11.0, 3.15, 7.19], [-9.16, 0.52, 7.11], [-9.16, 4.72, 7.5], [-0.0, 2.97, 9.59], [-9.17, 4.52, 10.0], [-11.0, 1.83, 10.05], [-7.33, 0.7, 10.51], [-9.17, 4.2, 12.47], [0.0, 0.38, 12.95], [-9.17, 3.07, 12.95], [-9.17, 1.94, 13.43], [-11.0, 0.07, 15.38], [-9.17, 1.63, 15.87], [0.0, 4.32, 15.87], [-7.33, 3.19, 16.35], [-9.17, 1.32, 18.3], [0.0, 2.88, 18.79], [-9.17, 0.19, 18.79], [-9.17, 4.44, 19.27], [-0.02, 2.61, 21.22], [-9.16, 4.17, 21.69], [-0.03, 1.47, 21.68], [-7.24, 0.3, 22.17], [-9.17, 3.94, 24.08], [-10.86, 0.13, 24.6], [-9.09, 2.75, 24.39], [-9.0, 1.58, 24.67], [-4.95, 1.59, 44.46], [-2.58, 5.02, 44.13], [-6.54, 3.53, 43.23], [-3.79, 0.79, 43.32], [-2.7, 2.22, 42.63], [-4.8, 4.82, 42.23], [-5.34, 1.98, 41.86], [-7.36, 4.72, 41.5], [-3.62, 3.23, 40.77], [-6.13, 0.6, 40.75], [-7.37, 1.78, 39.98], [-5.38, 4.56, 39.51], [-4.74, 1.58, 39.4], [-2.77, 4.36, 38.93], [-6.53, 2.92, 38.17], [-4.0, 0.18, 38.17], [-2.85, 1.48, 37.42], [-4.66, 4.24, 36.86], [-5.47, 1.24, 36.87], [-7.28, 4.0, 36.32], [-3.6, 2.55, 35.57], [-6.13, 5.3, 35.56], [-7.37, 1.12, 34.8], [-5.39, 3.91, 34.27], [-4.74, 0.93, 34.26], [-2.77, 3.71, 33.73], [-6.53, 2.28, 32.97], [-4.0, 4.91, 32.98], [-2.85, 0.83, 32.22], [-4.7, 3.58, 31.72], [-5.47, 0.61, 31.62], [-7.32, 3.39, 31.11], [-3.6, 1.92, 30.4], [-6.13, 4.64, 30.35], [-7.46, 0.35, 29.51], [-5.26, 3.26, 29.27], [-4.77, 0.42, 29.0], [-2.67, 2.83, 28.5], [-6.33, 1.84, 27.69], [-3.67, 4.4, 28.04], [-2.62, 0.06, 26.93], [-4.83, 3.89, 26.76], [-10.45, 1.59, 44.46], [-8.09, 5.02, 44.13], [-1.04, 3.53, 43.23], [-9.3, 0.79, 43.32], [-8.2, 2.22, 42.63], [-10.3, 4.82, 42.23], [-10.84, 1.98, 41.86], [-1.86, 4.72, 41.5], [-9.12, 3.23, 40.77], [-0.63, 0.6, 40.75], [-1.87, 1.78, 39.98], [-10.88, 4.56, 39.51], [-10.24, 1.58, 39.4], [-8.27, 4.36, 38.93], [-1.03, 2.92, 38.17], [-9.5, 0.18, 38.17], [-8.35, 1.48, 37.42], [-10.16, 4.24, 36.86], [-10.97, 1.24, 36.87], [-1.78, 4.0, 36.32], [-9.1, 2.55, 35.57], [-0.63, 5.3, 35.56], [-1.87, 1.12, 34.8], [-10.89, 3.91, 34.27], [-10.24, 0.93, 34.26], [-8.27, 3.71, 33.73], [-1.03, 2.28, 32.97], [-9.5, 4.91, 32.98], [-8.35, 0.83, 32.22], [-10.18, 3.51, 31.72], [-0.03, 0.48, 31.73], [-1.81, 3.29, 31.12], [-9.05, 2.04, 30.36], [-0.59, 4.51, 30.38], [-1.93, 0.2, 29.52], [-10.74, 3.28, 29.15], [-10.15, 0.46, 29.22], [-8.18, 3.04, 28.3], [-0.95, 1.41, 27.81], [-9.04, 4.75, 27.98], [-7.73, 0.2, 26.96], [-10.46, 4.97, 26.83]], "relaxed_positions_A": [[-5.5, 1.68, 6.74], [-7.33, 3.15, 7.19], [-5.5, 0.52, 7.11], [-5.5, 4.72, 7.5], [-7.33, 2.97, 9.59], [-5.5, 4.52, 10.0], [-7.33, 1.83, 10.05], [-3.67, 0.7, 10.51], [-5.5, 4.2, 12.47], [-7.33, 0.38, 12.95], [-5.5, 3.07, 12.95], [-5.5, 1.94, 13.43], [-7.33, 0.07, 15.38], [-5.5, 1.63, 15.87], [-7.33, 4.32, 15.87], [-3.67, 3.19, 16.35], [-5.5, 1.32, 18.3], [-7.33, 2.88, 18.79], [-5.5, 0.19, 18.79], [-5.5, 4.44, 19.27], [-7.34, 2.57, 21.2], [-5.49, 4.1, 21.68], [-7.29, 1.44, 21.68], [-3.7, 0.34, 22.4], [-5.56, 3.57, 24.04], [-7.35, 5.35, 24.58], [-5.56, 2.53, 24.68], [-5.57, 1.49, 25.36], [-1.83, 1.68, 6.74], [-3.66, 3.15, 7.19], [-1.83, 0.52, 7.11], [-1.83, 4.72, 7.5], [-3.67, 2.97, 9.59], [-1.83, 4.52, 10.0], [-3.67, 1.83, 10.05], [-11.0, 0.7, 10.51], [-1.83, 4.2, 12.47], [-3.67, 0.38, 12.95], [-1.83, 3.07, 12.95], [-1.83, 1.94, 13.43], [-3.67, 0.07, 15.38], [-1.83, 1.63, 15.87], [-3.67, 4.32, 15.87], [0.0, 3.19, 16.35], [-1.83, 1.32, 18.3], [-3.67, 2.88, 18.79], [-1.83, 0.19, 18.79], [-1.83, 4.44, 19.27], [-3.65, 2.52, 21.25], [-1.85, 4.16, 21.74], [-3.68, 1.43, 21.83], [-0.04, 0.34, 22.12], [-1.81, 3.93, 24.18], [-3.78, 5.16, 24.82], [-1.47, 2.96, 24.85], [-1.11, 2.0, 25.52], [-9.17, 1.68, 6.74], [-11.0, 3.15, 7.19], [-9.16, 0.52, 7.11], [-9.16, 4.72, 7.5], [-0.0, 2.97, 9.59], [-9.17, 4.52, 10.0], [-11.0, 1.83, 10.05], [-7.33, 0.7, 10.51], [-9.17, 4.2, 12.47], [0.0, 0.38, 12.95], [-9.17, 3.07, 12.95], [-9.17, 1.94, 13.43], [-11.0, 0.07, 15.38], [-9.17, 1.63, 15.87], [0.0, 4.32, 15.87], [-7.33, 3.19, 16.35], [-9.17, 1.32, 18.3], [0.0, 2.88, 18.79], [-9.17, 0.19, 18.79], [-9.17, 4.44, 19.27], [-0.01, 2.63, 21.23], [-9.16, 4.18, 21.67], [-0.02, 1.49, 21.68], [-7.24, 0.31, 22.15], [-9.15, 3.93, 24.04], [-10.86, 0.11, 24.56], [-9.08, 2.74, 24.38], [-9.0, 1.58, 24.7], [-4.93, 1.61, 44.48], [-2.57, 5.04, 44.15], [-6.53, 3.55, 43.25], [-3.78, 0.81, 43.34], [-2.68, 2.24, 42.65], [-4.79, 4.84, 42.25], [-5.32, 2.0, 41.88], [-7.35, 4.74, 41.52], [-3.61, 3.25, 40.79], [-6.11, 0.62, 40.76], [-7.36, 1.8, 40.0], [-5.37, 4.58, 39.53], [-4.73, 1.6, 39.42], [-2.75, 4.38, 38.95], [-6.52, 2.94, 38.19], [-3.98, 0.2, 38.19], [-2.84, 1.5, 37.44], [-4.64, 4.26, 36.88], [-5.46, 1.26, 36.89], [-7.27, 4.02, 36.34], [-3.59, 2.57, 35.58], [-6.12, 5.32, 35.58], [-7.35, 1.14, 34.82], [-5.38, 3.93, 34.29], [-4.73, 0.95, 34.28], [-2.75, 3.73, 33.75], [-6.52, 2.3, 32.99], [-3.98, 4.93, 32.99], [-2.84, 0.85, 32.24], [-4.69, 3.61, 31.74], [-5.46, 0.62, 31.63], [-7.31, 3.42, 31.12], [-3.6, 1.94, 30.39], [-6.12, 4.66, 30.36], [-7.46, 0.34, 29.5], [-5.26, 3.28, 29.27], [-4.78, 0.42, 28.98], [-2.68, 2.85, 28.47], [-6.31, 1.84, 27.65], [-3.7, 4.41, 28.01], [-2.66, 0.08, 26.91], [-4.87, 3.88, 26.75], [-10.43, 1.61, 44.48], [-8.07, 5.04, 44.15], [-1.03, 3.55, 43.25], [-9.28, 0.81, 43.34], [-8.18, 2.24, 42.65], [-10.29, 4.84, 42.25], [-10.82, 2.0, 41.88], [-1.85, 4.74, 41.52], [-9.11, 3.25, 40.79], [-0.61, 0.62, 40.76], [-1.86, 1.8, 40.0], [-10.87, 4.58, 39.53], [-10.23, 1.6, 39.42], [-8.26, 4.38, 38.95], [-1.02, 2.94, 38.19], [-9.49, 0.2, 38.19], [-8.34, 1.5, 37.44], [-10.14, 4.26, 36.88], [-10.96, 1.26, 36.89], [-1.77, 4.02, 36.34], [-9.09, 2.57, 35.58], [-0.62, 5.32, 35.58], [-1.85, 1.14, 34.82], [-10.88, 3.93, 34.29], [-10.23, 0.95, 34.28], [-8.26, 3.73, 33.75], [-1.02, 2.3, 32.99], [-9.49, 4.93, 32.99], [-8.34, 0.85, 32.24], [-10.18, 3.55, 31.74], [0.02, 0.53, 31.7], [-1.8, 3.33, 31.13], [-9.07, 2.03, 30.35], [-0.57, 4.55, 30.38], [-1.93, 0.21, 29.51], [-10.76, 3.28, 29.16], [-10.16, 0.45, 29.17], [-8.2, 3.01, 28.28], [-0.96, 1.44, 27.76], [-9.06, 4.73, 27.94], [-7.73, 0.15, 26.94], [-10.46, 4.89, 26.77]], "largest_force_eV_per_A": 0.05}, "notes_on_the_results": {"warnings": ["In the slab of GdTaO₄, the elements' potentials have shifted from the bulk's by amounts that differ by 0.38 eV, and their mean places its edges.", "GdTaO₄'s bare levels, and so the dipole, are those of its partly filled plane, and may be far from a real surface's. So may the line-up, where the crystals hardly bond.", "The joined cell has rearranged, moving an atom of O in GdTaO₄ by 2.0 Å, and another search could end elsewhere.", "Alone, the slab of GdTaO₄ has rearranged, moving an atom of O by 1.9 Å, much as in the joined cell. Its bare levels are that slab's, and the work is measured against it."]}, "run_times": ["structure search with the learned potential PET-MAD and D3 (168 atoms): 392 s on 16 vCPUs (AMD EPYC).", "r²SCAN+rVV10 potentials and edges of a bulk crystal in our DFT code (4 atoms): 5 s on 16 vCPUs (AMD EPYC).", "HSE06 band edges of a bulk crystal in our DFT code (4 atoms): 8 s on 16 vCPUs (Intel Xeon).", "r²SCAN+rVV10 potentials and edges of a bulk crystal in our DFT code (12 atoms): 5 s on 16 vCPUs (AMD EPYC).", "HSE06 band edges of a bulk crystal in our DFT code (12 atoms): 31 s on 16 vCPUs (AMD EPYC).", "r²SCAN+rVV10 relaxation of a slab in our DFT code, 2 runs (84 to 168 atoms): 388 to 2,398 s each on 16 vCPUs (Intel Xeon).", "r²SCAN+rVV10 single point of a slab in our DFT code, 2 runs (84 to 168 atoms): 83 to 366 s each on 16 vCPUs (AMD EPYC, Intel Xeon).", "r²SCAN+rVV10 relaxation of a slab in our DFT code (84 atoms): 98 s on 16 vCPUs (Intel Xeon).", "r²SCAN+rVV10 single point of a slab in our DFT code (84 atoms): 23 s on 16 vCPUs (AMD EPYC)."]}